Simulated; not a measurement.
{"series": "The ideal strength of B2 RuAl in tension along [1 1 1], by pressure", "what_changes": "the hydrostatic pressure", "about": "These values are gathered from the members' own records, and the series may have further members that aren't given here. A pair of members is compared in the methods that have both. The methods disagree on it if two put it in opposite orders, each by more than any stated margin, and it's otherwise too close to tell if one is within that margin. Signs are counted likewise. A percentage is null where the mean size is within the margin. Agreement between methods doesn't show that they're right.", "quantities": [{"quantity": "the peak stress, in GPa", "methods_and_checks": [{"for": ["-2 GPa", "4 GPa", "8 GPa"], "about": "The ideal strength is the first peak of the true stress against the engineering strain, along a path that keeps the cell's periodicity and the symmetry that the load leaves. It is an upper bound for a crystal with no defects, and real ones usually fail far below it. Each functional followed its own path in VASP 6.6.1 (a patched build). Values of this sort haven't been checked against measurements."}, {"for": ["0 GPa"], "about": "The ideal strength is the first peak of the true stress against the engineering strain, along a path that keeps the cell's periodicity and the symmetry that the load leaves. It is an upper bound for a crystal with no defects, and real ones usually fail far below it. Each functional followed its own path in VASP 6.6.1 (a patched build). On the cases calculated so far, the main method missed its check against published measurements, most of them taken from abstracts or at second hand: the limit in tension should be at least the strength of the best whiskers, nanowires and sheets, and was 2.4 times that at the median of 31 axes. But it was over 10% below in 5, mostly fcc metals along [1 1 0], whose measurements are themselves doubtful. Over all, the order was right in 84% of the pairs whose measurements differ by over 30%."}], "members": [{"member": "-2 GPa", "note": "In r²SCAN the path becomes unstable at about 14.0% strain and 22.9 GPa, which is 97% of its highest stress, by a soft phonon at q = (0, 0.5, 0.5). Beyond that the crystal would leave this path. It may fail there, or turn into a less symmetric form that carries more, which wasn't followed. At the highest stress, r²SCAN has a state with moments of up to 0.27 μB that is 2.5 meV an atom lower. On the same structure its stress is about 23.6 GPa, against 23.7 without spin.", "r2SCAN": 23.7, "PBEsol": 23.3, "RPBE": 19.9}, {"member": "0 GPa", "note": "In r²SCAN the path becomes unstable at about 14.0% strain and 23.8 GPa, which is 97% of its highest stress, by a soft phonon at q = (0, 0.5, 0.5). Beyond that the crystal would leave this path. It may fail there, or turn into a less symmetric form that carries more, which wasn't followed. At the highest stress, r²SCAN has a state with moments of up to 0.26 μB that is 2.2 meV an atom lower. On the same structure its stress is about 24.6 GPa, against 24.7 without spin.", "r2SCAN": 24.7, "PBEsol": 24.3, "RPBE": 21.0}, {"member": "4 GPa", "note": "In r²SCAN the path becomes unstable at about 14.1% strain and 25.6 GPa, which is 96% of its highest stress, by a soft phonon at q = (0, 0.5, 0.5). Beyond that the crystal would leave this path. It may fail there, or turn into a less symmetric form that carries more, which wasn't followed. At the highest stress, r²SCAN has a state with moments of up to 0.24 μB that is 1.8 meV an atom lower. On the same structure its stress is about 26.5 GPa, against 26.6 without spin.", "r2SCAN": 26.6, "PBEsol": 26.3, "RPBE": 22.9}, {"member": "8 GPa", "note": "In r²SCAN the path becomes unstable at about 14.2% strain and 27.4 GPa, which is 96% of its highest stress, by a soft phonon at q = (0, 0.5, 0.5). Beyond that the crystal would leave this path. It may fail there, or turn into a less symmetric form that carries more, which wasn't followed. At the highest stress, r²SCAN has a state with moments of up to 0.23 μB that is 1.3 meV an atom lower. On the same structure its stress is about 28.4 GPa, against 28.5 without spin.", "r2SCAN": 28.5, "PBEsol": 28.2, "RPBE": 24.8}], "agreement": {"margin": 0.2, "all methods": {"on_each_member's_sign": {"agree": 4, "disagree": 0}, "on_each_pair's_order": {"agree": 6, "disagree": 0}}, "PBEsol against r2SCAN": {"on_each_member's_sign": {"agree": 4, "disagree": 0}, "on_each_pair's_order": {"agree": 6, "disagree": 0}, "mean_difference": -0.35, "mean_absolute_difference_as_percent_of_the_mean_size": 1.4, "mean_absolute_difference_in_changes_between_members_as_percent_of_their_mean_size": 2.5}, "RPBE against r2SCAN": {"on_each_member's_sign": {"agree": 4, "disagree": 0}, "on_each_pair's_order": {"agree": 6, "disagree": 0}, "mean_difference": -3.73, "mean_absolute_difference_as_percent_of_the_mean_size": 14.4, "mean_absolute_difference_in_changes_between_members_as_percent_of_their_mean_size": 1.8}}}, {"quantity": "the strain at the peak, in per cent", "methods_and_checks": [{"for": ["-2 GPa", "4 GPa", "8 GPa"], "about": "The ideal strength is the first peak of the true stress against the engineering strain, along a path that keeps the cell's periodicity and the symmetry that the load leaves. It is an upper bound for a crystal with no defects, and real ones usually fail far below it. Each functional followed its own path in VASP 6.6.1 (a patched build). Values of this sort haven't been checked against measurements."}, {"for": ["0 GPa"], "about": "The ideal strength is the first peak of the true stress against the engineering strain, along a path that keeps the cell's periodicity and the symmetry that the load leaves. It is an upper bound for a crystal with no defects, and real ones usually fail far below it. Each functional followed its own path in VASP 6.6.1 (a patched build). On the cases calculated so far, the main method missed its check against published measurements, most of them taken from abstracts or at second hand: the limit in tension should be at least the strength of the best whiskers, nanowires and sheets, and was 2.4 times that at the median of 31 axes. But it was over 10% below in 5, mostly fcc metals along [1 1 0], whose measurements are themselves doubtful. Over all, the order was right in 84% of the pairs whose measurements differ by over 30%."}], "members": [{"member": "-2 GPa", "note": "In r²SCAN the path becomes unstable at about 14.0% strain and 22.9 GPa, which is 97% of its highest stress, by a soft phonon at q = (0, 0.5, 0.5). Beyond that the crystal would leave this path. It may fail there, or turn into a less symmetric form that carries more, which wasn't followed. At the highest stress, r²SCAN has a state with moments of up to 0.27 μB that is 2.5 meV an atom lower. On the same structure its stress is about 23.6 GPa, against 23.7 without spin.", "r2SCAN": 17.5, "PBEsol": 17.5, "RPBE": 17.5}, {"member": "0 GPa", "note": "In r²SCAN the path becomes unstable at about 14.0% strain and 23.8 GPa, which is 97% of its highest stress, by a soft phonon at q = (0, 0.5, 0.5). Beyond that the crystal would leave this path. It may fail there, or turn into a less symmetric form that carries more, which wasn't followed. At the highest stress, r²SCAN has a state with moments of up to 0.26 μB that is 2.2 meV an atom lower. On the same structure its stress is about 24.6 GPa, against 24.7 without spin.", "r2SCAN": 17.5, "PBEsol": 17.5, "RPBE": 17.5}, {"member": "4 GPa", "note": "In r²SCAN the path becomes unstable at about 14.1% strain and 25.6 GPa, which is 96% of its highest stress, by a soft phonon at q = (0, 0.5, 0.5). Beyond that the crystal would leave this path. It may fail there, or turn into a less symmetric form that carries more, which wasn't followed. At the highest stress, r²SCAN has a state with moments of up to 0.24 μB that is 1.8 meV an atom lower. On the same structure its stress is about 26.5 GPa, against 26.6 without spin.", "r2SCAN": 17.5, "PBEsol": 17.5, "RPBE": 17.5}, {"member": "8 GPa", "note": "In r²SCAN the path becomes unstable at about 14.2% strain and 27.4 GPa, which is 96% of its highest stress, by a soft phonon at q = (0, 0.5, 0.5). Beyond that the crystal would leave this path. It may fail there, or turn into a less symmetric form that carries more, which wasn't followed. At the highest stress, r²SCAN has a state with moments of up to 0.23 μB that is 1.3 meV an atom lower. On the same structure its stress is about 28.4 GPa, against 28.5 without spin.", "r2SCAN": 17.5, "PBEsol": 17.5, "RPBE": 17.5}], "agreement": {"margin": 2.0, "all methods": {"on_each_member's_sign": {"agree": 4, "disagree": 0}, "on_each_pair's_order": {"agree": 0, "disagree": 0, "too_close_to_tell": 6}}, "PBEsol against r2SCAN": {"on_each_member's_sign": {"agree": 4, "disagree": 0}, "on_each_pair's_order": {"agree": 0, "disagree": 0, "too_close_to_tell": 6}, "mean_difference": 0.0, "mean_absolute_difference_as_percent_of_the_mean_size": 0.0, "mean_absolute_difference_in_changes_between_members_as_percent_of_their_mean_size": null}, "RPBE against r2SCAN": {"on_each_member's_sign": {"agree": 4, "disagree": 0}, "on_each_pair's_order": {"agree": 0, "disagree": 0, "too_close_to_tell": 6}, "mean_difference": 0.0, "mean_absolute_difference_as_percent_of_the_mean_size": 0.0, "mean_absolute_difference_in_changes_between_members_as_percent_of_their_mean_size": null}}}]}